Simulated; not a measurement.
{"formula": "Ba4MgSbO8", "space_group": "Cmmm", "property": "magnetocrystalline anisotropy and orbital moments", "method": {"name": "r²SCAN with spin–orbit coupling, by second variation with a local stand-in for r²SCAN's exchange–correlation kernel in the spins' response", "program": "dft", "known_error": "On 20 ferromagnetic metals in our tests, given their measured structures and orders, it had the measured easy direction for 15 and the anisotropy constant within a factor of two for 10, but another order can reverse its sign."}, "notes": ["These values belong to the calculated collinear order, which may well not be the real one, and another order would have others.", "The finest k-mesh has 2,400 points, with 128 empty bands and a smearing of 0.1 eV.", "An element's sites are numbered as they come in the structure.", "The remaining notes are on the crystal's structure and ground state.", "r²SCAN can give a metal moments that are too large, or that the real one lacks, and can choose the wrong order."], "caution": "Some of these results are doubtful; see the notes after them.", "structure": {"cell": {"a": 5.746, "b": 13.477, "c": 5.794}, "sites": [["Ba", "4i", 0, 0.358, 0], ["Ba", "4j", 0, 0.1435, 0.5], ["Mg", "2a", 0, 0, 0], ["Sb", "2c", 0.5, 0, 0.5], ["O", "4i", 0, 0.1592, 0], ["O", "4j", 0, 0.3494, 0.5], ["O", "8o", 0.2559, 0, 0.257]], "relaxed_in": "r²SCAN", "starting_structure": "a guess, made by putting other elements into another crystal's structure, and relaxing or resizing it with learned potentials"}, "values": {"anisotropy_constant_MJ_per_m3": null}, "ground_state": {"method": "r²SCAN", "program": "dft", "energy_above_hull_meV_per_atom": 0, "magnetic_order": "ferromagnetic", "kind_of_order_is_decided_in_this_method": false}, "notes_on_the_results": {"notes": ["None of the figures below is given as a value, since it is an oxide or a halide that comes out as a metal, which is often false and then spoils the anisotropy.", "Spin–orbit coupling is added to the collinear state by second variation. In r²SCAN the spin moments within atomic spheres are O1 0.35, O3 0.05 μB. The net spin moment gives μ₀M = 0.05 T.", "The easiest direction comes out as c. Spins along a cost 0.127 meV per magnetic atom more, and along b, the hardest, 0.152. The barrier between the first two is K = 0.182 MJ/m³, to within about 0.031 from the k-points and their smearing.", "Orbital moments within atomic spheres, in second variation, with the spins along c and then along a, and positive where parallel to the atom's spin: O1 0.012 and 0.004; O3 0.003 and 0.003 μB.", "The remaining notes are on the crystal's structure and ground state.", "The magnetic order is undecided, since the lowest states are too close to rank with confidence.", "The ground state's Fermi level lies about 0.3 eV below a gap of about 3.7 eV, with 1 hole between them for every 14 atoms. The crystal's carriers and moments are those of holes in its anions' p bands. A functional without exact exchange spreads such holes too far, and so can a hybrid on the same symmetric structure. A real crystal would probably trap them, on single anions or in bonds between two, and not be a magnetic metal."]}, "run_times": {"this_property": ["r²SCAN single point with force-theorem magnetic anisotropy, 2 runs (14 atoms, 300 k-points, spin-polarised): 68 s and 2.4 min (2,400-point k-mesh for the non-self-consistent bands) on 16 vCPUs (AMD EPYC).", "pymatgen, Ewald sums of magnetic dipoles: 2 s on 4 vCPUs (AMD EPYC).", "Together these used 56 vCPU-minutes."]}}